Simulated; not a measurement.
{"property": "how strain changes a point defect's energies", "host": "wurtzite GaN", "formula": "GaN", "defect": "S on a site of N paired with an interstitial H", "symbol": "S_N–H_i", "method": "Plane-wave PAW DFT, in a supercell of 156 sites with one k-point away from Γ, Gaussian smearing of 0.01 eV and no symmetry, at 0 K and without vibrations, dispersion or spin–orbit coupling. Each charge starts from its own lowest site, structure and spin, which a search of many sites, rebonded shapes and random moves had found in r²SCAN and HSE06, without strain and with an older build. HSE06 relaxed the atoms to 0.005 eV/Å without strain, and to 0.01 at each strain of the series. DD-r²SCAN and r²SCAN each moved the atoms again, without strain. Each method has its own lattice and elastic constants, and its cutoff's middle is 510 eV in HSE06, 570 eV in DD-r²SCAN and 570 eV in r²SCAN. DD-r²SCAN is a dielectric-dependent global hybrid on r²SCAN, whose 18.4% of exact exchange is the inverse of r²SCAN's optical permittivity. G₀W₀ gives only the slope of the host's gap, on r²SCAN's orbitals and lattice and among 6×6×2 k-points, and warned that its gap or screening isn't converged. Each relaxed cell was searched for lower electronic states. A strained one starts from the unstrained structure and magnetic order, so another form may come lower under strain. Dipoles come from the stress less the perfect supercell's, averaged over the defect's own symmetry. Charged formation energies have Kumagai and Oba's correction, with r²SCAN's static permittivity and its slope in the strain. Their dipoles take the band edge's own slope, in place of the program's estimated offset.", "known_error": "Against measurements, and as a share of their mean size, HSE06 missed the volumes of 12 dopants in Si, Ge, GaAs and diamond by 20% on average, the pressure shifts of 16 levels in Si, Ge, GaAs and InP by 19%, and the traceless dipoles of 6 defects in Si and diamond by 26%, with every clear sign right. Most of those levels' shifts are largely the band's own. No other host was checked, and so no oxide or nitride.", "definitions": "Strain and stress are positive in tension. The conventional cell's a lies along x and its b in the plane of x and y, and tensors are listed as xx, yy, zz, yz, xz and xy. The elastic dipole is minus the formation energy's slope in the strain, with the atoms' chemical potentials fixed. The relaxation volume is that energy's slope in the pressure, where 1 Å³ is 6.24 meV/GPa. It's the crystal's change of volume at a fixed number of sites. An atom's listed neighbours are only its nearest, and may leave out bonds that are over about a tenth longer. A charged defect's values depend on where its electrons go, and have the Fermi level tied to the valence band's top unless they name the conduction band. Where a strain splits either edge, dipoles and slopes take its mean, while the series takes the highest valence state and the lowest conduction one. Under biaxial strain the crystal is a film on the named plane with a free face, and under uniaxial stress a bar along the named direction with free sides, both by linear elasticity. Slopes are for the printed orientation under each equivalent plane or direction. The series takes at each sign the one that lowers the energy most, as if the defect could turn. Each charge is oriented and turned by itself, so the difference of two charges' printed slopes needn't be a level's. The values hold only for the printed form and its copies under the host's symmetry. Any form on an unlike site or along an unlike bond (basal instead of along c, or the reverse) wasn't strained, though it can lie close in energy and have slopes of the other sign.", "notes": ["At the charge +2: In the search this pair lay above its separated parts at every Fermi level, so it isn't bound, and would last only while they can't move."], "host_crystal": {"space_group": "P6_3mc", "a_b_c_Å": {"HSE06": [3.185, 3.185, 5.178], "DD-r²SCAN": [3.171, 3.171, 5.157], "r²SCAN": [3.184, 3.184, 5.184]}, "volume_per_atom_Å3": {"HSE06": 11.37, "DD-r²SCAN": 11.23, "r²SCAN": 11.38}, "bulk_modulus_GPa": {"HSE06": 199, "DD-r²SCAN": 209, "r²SCAN": 196}, "elastic_constants_in_HSE06_GPa": {"C11": 368, "C12": 134, "C13": 96, "C33": 402, "C44": 101, "C66": 117}, "band_gap_eV": {"HSE06": 3.22, "DD-r²SCAN": 3.81, "r²SCAN": 2.37}, "gap_under_pressure_meV_per_GPa": {"HSE06": 38.6, "DD-r²SCAN": 37.6, "r²SCAN": 35.7, "G₀W₀": 46.2}, "dipole_to_add_per_unit_charge_for_the_conduction_band_in_HSE06_eV": [5.9, 5.9, 11.2, 0.0, 0.0, 0.0]}, "states": [{"charge": 2, "net_spin_μB": 0, "structure_in_HSE06": {"point_group_within_0.1_Å": "1", "in_words": "One S has 4 Ga at 2.27 to 2.29 Å and 1 H at 2.31 Å, and lies on a site of N, which in the perfect crystal has 4 neighbours at a mean 1.95 Å. One H lies between the sites, with 1 N at 1.03 Å. The host's other largest moves are Ga by 0.35 Å, Ga by 0.35 Å, Ga by 0.32 Å and Ga by 0.31 Å.", "nearest_atoms_Å": ["H -0.79 -0.83 -0.16", "S 0.79 0.83 0.16", "N -0.83 -1.82 0.13", "Ga 0.90 -1.28 0.99", "Ga 2.63 1.90 0.92", "Ga -1.06 1.90 0.92", "Ga 0.78 0.84 -2.13"]}, "Bader_charges_and_volumes_in_HSE06": "S -1.07 e and 20.4 Å³; H +0.38 e and 2.2 Å³; the perfect host's Ga +1.69 e and 9.1 Å³; the perfect host's N -1.69 e and 13.7 Å³", "elastic_dipole_eV": {"HSE06": [24.8, 20.0, 19.5, 1.6, 0.0, -0.2], "DD-r²SCAN": [25.7, 20.8, 20.2, 1.7, 0.0, -0.1], "r²SCAN": [25.3, 20.5, 19.6, 1.6, 0.0, -0.1]}, "relaxation_volume_Å3": {"HSE06": 17.3, "DD-r²SCAN": 17.0, "r²SCAN": 17.8}, "relaxation_volume_with_the_Fermi_level_at_the_conduction_band_Å3": {"HSE06": 29.6, "DD-r²SCAN": 29.1, "r²SCAN": 29.2}, "slopes_of_the_formation_energy": {"meV_per_%_of_biaxial_strain": {"(0 0 1)": {"HSE06": -354, "DD-r²SCAN": -367, "r²SCAN": -366}}, "meV_per_%_of_strain_under_uniaxial_stress": {"[1 0 0]": {"HSE06": -152, "DD-r²SCAN": -156, "r²SCAN": -155}, "[1 1 0]": {"HSE06": -102, "DD-r²SCAN": -106, "r²SCAN": -106}, "[0 1 0]": {"HSE06": -106, "DD-r²SCAN": -108, "r²SCAN": -109}}}}, {"charge": 0, "net_spin_μB": 0, "structure_in_HSE06": {"point_group_within_0.1_Å": "m", "in_words": "One S has 4 Ga at 2.25 to 2.35 Å, and lies on a site of N, which in the perfect crystal has 4 neighbours at a mean 1.95 Å. One H lies between the sites, with 1 Ga at 1.62 Å and 2 Ga at 1.91 Å. The host's other largest moves are Ga by 0.49 Å and Ga by 0.30 Å.", "nearest_atoms_Å": ["H 1.61 0.93 0.70", "S -1.61 -0.93 -0.70", "Ga 0.31 0.18 0.09", "Ga 1.54 2.69 -0.04", "Ga 3.10 -0.01 -0.04", "Ga -1.67 -3.05 0.03", "Ga -3.49 0.08 0.03", "Ga -1.67 -0.96 -2.96"]}, "Bader_charges_and_volumes_in_HSE06": "S -1.07 e and 20.7 Å³; H -0.56 e and 4.6 Å³", "elastic_dipole_eV": {"HSE06": [19.4, 19.2, 21.8, 0.0, 0.1, 0.2], "DD-r²SCAN": [20.1, 19.8, 22.8, 0.0, 0.1, 0.2], "r²SCAN": [19.2, 19.0, 21.8, 0.0, 0.0, 0.2]}, "relaxation_volume_Å3": {"HSE06": 16.2, "DD-r²SCAN": 16.0, "r²SCAN": 16.3}, "slopes_of_the_formation_energy": {"meV_per_%_of_biaxial_strain": {"(0 0 1)": {"HSE06": -281, "DD-r²SCAN": -288, "r²SCAN": -279}}, "meV_per_%_of_strain_under_uniaxial_stress": {"[1 0 0], [1 1 0]": {"HSE06": -97, "DD-r²SCAN": -99, "r²SCAN": -96}, "[0 1 0]": {"HSE06": -92, "DD-r²SCAN": -94, "r²SCAN": -91}}}}], "levels": [{"transition": "(+2/0)", "above_the_valence_band_eV": {"HSE06": 2.19, "DD-r²SCAN": 2.38, "r²SCAN": 1.58}, "growth_of_its_distance_from_the_valence_band_meV_per_GPa": {"HSE06": -3, "DD-r²SCAN": -3, "r²SCAN": -5}, "growth_of_its_distance_from_the_conduction_band_meV_per_GPa": {"HSE06": 42, "DD-r²SCAN": 41, "r²SCAN": 40}}], "agreement_of_the_methods": "Each of the defect's volumes and slopes has 3 methods. Of the 12 that aren't close to zero, they agree on every sign, and their range is a median 3% of the largest size. They agree on the order of the charges' volumes.", "series_in_HSE06": {"hydrostatic_pressure": {"volume_change_%": [-1.5, 0.0, 1.5], "pressure_GPa": [3.09, 0.0, -2.88], "band_gap_eV": [3.341, 3.225, 3.11], "charge_+2": {"change_in_formation_energy_meV": [325, 0, -317], "the_same_at_the_conduction_band_meV": [557, 0, -547], "mean_distance_from_S_to_its_4_nearest_Ga_Å": [2.262, 2.273, 2.284], "mean_distance_from_H_to_its_1_nearest_N_Å": [1.029, 1.029, 1.029]}, "charge_0": {"change_in_formation_energy_meV": [306, 0, -298], "mean_distance_from_S_to_its_4_nearest_Ga_Å": [2.266, 2.278, 2.29], "mean_distance_from_H_to_its_1_nearest_Ga_Å": [1.613, 1.617, 1.62]}, "(+2/0)_above_the_valence_band_eV": [2.177, 2.196]}, "biaxial_strain_on_(0 0 1)": {"strain_%": [-2.0, -1.0, 0.0, 1.0, 2.0], "stress_GPa": [-9.77, -4.71, 0.0, 4.37, 8.4], "volume_change_per_unit_strain": 1.52, "band_gap_eV": [3.321, 3.282, 3.225, 3.094, 2.944], "rise_of_the_valence_top_beyond_its_mean_slope_meV": [15, 4, 0, 62, 137], "charge_+2": {"change_in_formation_energy_meV": [734, 361, 0, -232, -443], "the_same_at_the_conduction_band_meV": [926, 475, 0, -494, -1005], "mean_distance_from_S_to_its_4_nearest_Ga_Å": [2.252, 2.262, 2.273, 2.284, 2.295], "mean_distance_from_H_to_its_1_nearest_N_Å": [1.027, 1.028, 1.029, 1.029, 1.03]}, "charge_0": {"change_in_formation_energy_meV": [569, 283, 0, -279, -553], "mean_distance_from_S_to_its_4_nearest_Ga_Å": [2.252, 2.265, 2.278, 2.292, 2.306], "mean_distance_from_H_to_its_1_nearest_Ga_Å": [1.611, 1.613, 1.617, 1.619, 1.622]}}, "uniaxial_stress_along_[1 0 0]_unless_another_is_named": {"strain_%": [-1.0, 0.0, 1.0], "stress_GPa": [-3.15, 0.0, 3.02], "volume_change_per_unit_strain": 0.52, "band_gap_eV": [3.206, 3.225, 3.166], "rise_of_the_valence_top_beyond_its_mean_slope_meV": [39, 0, 36], "charge_+2": {"direction": ["[1 1 0]", null, "[1 0 0]"], "change_in_formation_energy_meV": [179, 0, -82], "the_same_at_the_conduction_band_meV": [141, 0, -200], "mean_distance_from_S_to_its_4_nearest_Ga_Å": [2.271, 2.273, 2.277], "mean_distance_from_H_to_its_1_nearest_N_Å": [1.028, 1.029, 1.029]}, "charge_0": {"direction": ["[0 1 0]", null, "[1 0 0]"], "change_in_formation_energy_meV": [92, 0, -97], "mean_distance_from_S_to_its_4_nearest_Ga_Å": [2.274, 2.278, 2.283], "mean_distance_from_H_to_its_1_nearest_Ga_Å": [1.619, 1.617, 1.619]}}}, "run_times": ["HSE06 relaxation and search for lower states of the perfect supercell, in the DFT code (156 atoms): 30 s on one H200.", "HSE06 relaxation and search for lower states, in the DFT code, 2 runs (157 atoms): 30 to 32 s each on one H100.", "HSE06 relaxations and searches for lower states under strain of the perfect supercell, in the DFT code, 4 runs (156 atoms): 46 to 88 s each on one H200.", "HSE06 relaxations and searches for lower states under strain of the perfect supercell, in the DFT code (156 atoms): 52 s on one H100.", "HSE06 relaxations and searches for lower states under strain, in the DFT code, 2 runs (157 atoms): 178 to 182 s each on one H100.", "DD-r²SCAN relaxation and search for lower states of the perfect supercell, in the DFT code (156 atoms): 40 s on one H200.", "DD-r²SCAN relaxation and search for lower states, in the DFT code, 2 runs (157 atoms): 38 to 46 s each on one H100.", "r²SCAN relaxation and search for lower states of the perfect supercell, in the DFT code (156 atoms): 181 s on 8 vCPUs (AMD EPYC).", "r²SCAN relaxation and search for lower states, in the DFT code, 2 runs (157 atoms): 260 to 326 s each on 8 vCPUs (AMD EPYC 9755)."]}